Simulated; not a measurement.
{"material": "I-42d SiO₂(110) on C2/c Ta₂O₅(111)", "family": "junctions of semiconductors and insulators", "design": {"substrate": "Ta2O5", "film": "SiO2 I-42d", "fit": 1}, "method": "One abrupt interface between two stoichiometric slabs in vacuum, at 0 K, with the film strained to the substrate. Indices are on the axes of each space group's standard setting. Each crystal was relaxed beforehand in r²SCAN+rVV10 in VASP. The learned potential PET-MAD ranked its faces and endings, and with D3 chose the arrangement, and but for magnetic metals and some other magnets set the film's thinning and inner displacements and each slab's far face, which DFT holds as they are. r²SCAN+rVV10 in our DFT code (PAW, 480 eV, dipole correction) relaxed up to 6 Å on each side of the interface, and the same atoms of each slab alone, for up to three pairs of endings. The values are those of the pair with the highest work of separation less the cost of its two cuts, which is the potential's less what the bare slabs gain in DFT. That pair's bare film is then compared, by its shape, with a table, made once beforehand, of the substrates that this library's calculations relaxed for the same cut of its face. Here the most like of them lies clearly above the lowest in a cell that tiles this one, of those with no more paired anions. So the film is also started from that lowest slab, strained to fit, and relaxed and run in the same way as the search's. It ends 0.92 J/m² lower, so the work of separation, the film's bare levels and the dipole are that film's. The field that carries the film's band edges to the interface in the joined cell is still fitted with the search's own film. Band edges are those of the unstrained bulk crystals in HSE06, plus any spin–orbit shift, lined up by the atoms' potentials in each slab's middle, and followed to the interface along any field there. The spin–orbit shifts of Ta₂O₅ are from r²SCAN in VASP.", "check_against_measurements": {"summary": "The valence offsets were compared with published measurements on 103 pairs, whatever face was measured, and the conduction offsets on 40, many of them derived from measured gaps. They were 0.91 and 0.93 eV off (root mean square). Half of the valence offsets were within 0.38 eV, but 19 missed by over 1 eV, and the worst by 3.9 eV. Sorted afterwards, those with a face that is said to be made neutral by a partly filled plane, or with a warning of a field, did no better than predicting no change, and those with a gap of over 6 eV were about 1.2 eV off. The work and the dipole are unchecked. About a fifth of the library was added after this comparison: most of its magnets, ordered alloys and semimetals, every crystal of over 24 atoms, and those with Pr, Nd or a noble gas.", "properties": {"valence offset": {"bar": "missed, with a mean error in a change of 0.92 eV, against a bar of 0.35 and 1.76 for predicting no change", "least_change_taken_as_resolved": "0.95 eV"}, "conduction offset": {"bar": "missed, with a mean error in a change of 0.70 eV, against a bar of 0.35 and 1.42 for predicting no change", "least_change_taken_as_resolved": "0.95 eV"}}}, "known_limit": "Our DFT code often warns that a k-mesh, which is shifted off Γ, lacks the crystal's symmetry. For 107 bulk crystals with that warning, the HSE06 gaps were within 0.1 eV of VASP's. Its effect on the slabs is untested.", "warnings": ["This is the B form of Ta₂O₅, which is made under pressure, and not the form of usual films.", "Nothing tests how far the two crystals would react in time, or whether this interface could be grown. Other faces, endings or oxygen contents can give very different values."], "caution": "Some of these results are doubtful; see the notes after them.", "substrate": {"formula": "Ta2O5", "space_group": "C2/c", "lattice_lengths_A": [12.798, 4.838, 5.511], "face": "(111)", "cells_in_the_ending": 1, "outer_planes_before_relaxing": "O₂, Ta₂O₂ at 0.8 Å, O₂ at 1.3 Å, Ta₂O₂ at 1.9 Å", "on_the_relaxed_bare_face": "each element's outermost atom lies at a depth of 0.0 Å for O and 0.8 Å for Ta", "hse06_gap_eV": 4.66, "r2scan_rvv10_gap_without_spin_orbit_coupling_eV": 3.68, "spin_orbit_coupling_included": true, "bare_ionisation_energy_eV": 8.27, "bare_electron_affinity_eV": 3.61}, "film": {"formula": "SiO2", "space_group": "I-42d", "lattice_lengths_A": [4.886, 4.886, 7.298], "face": "(110)", "cells_in_the_ending": 1, "outer_planes_before_relaxing": "O, Si at 0.5 Å, O at 1.0 Å, O at 1.7 Å", "on_the_relaxed_bare_face": "each element's outermost atom lies at a depth of 0.0 Å for O and 1.2 Å for Si", "note": "The lattice lengths are the unstrained crystal's, and the bare levels the strained film's.", "hse06_gap_eV": 7.83, "r2scan_rvv10_gap_without_spin_orbit_coupling_eV": 6.53, "spin_orbit_coupling_included": false, "bare_ionisation_energy_eV": 9.71, "bare_electron_affinity_eV": 1.88}, "fit": "2 cells of SiO₂(110) on 1 of Ta₂O₅(111), with [1-10] along [1-10], in 50.1 Å² and 150 atoms; the film is strained by +2.7% and −3.3% in the plane and −0.6% along its normal", "values": {"valence_offset_eV": -0.97, "conduction_offset_eV": 2.19, "work_of_separation_J_per_m2": 1.04, "shortest_distance_across_A": 1.66, "interface_dipole_eV": 0.46, "alignment": "straddling (type I), with the lower conduction edge in Ta₂O₅ and the higher valence edge in Ta₂O₅"}, "standard_errors": {}, "definitions": {"valence_offset_eV": "The film's valence edge less the substrate's.", "conduction_offset_eV": "The film's conduction edge less the substrate's.", "work_of_separation_J_per_m2": "The energy to part the interface into two relaxed slabs, with the film still strained.", "shortest_distance_across_A": "The shortest distance between an atom of the substrate and one of the film.", "interface_dipole_eV": "How far joining raises the film's levels against the substrate's, from where a common vacuum level puts them."}, "search": ["the learned potential PET-MAD, with D3's dispersion, relaxed 32 placings, and has a work of separation of 1.87 J/m² for this one, against its own bare slabs", "Ta₂O₅ ends, before relaxing and in one cell of its face, in O₂, Ta₂O₂ at 0.8 Å, O₂ at 1.3 Å, Ta₂O₂ at 1.9 Å", "SiO₂ ends, before relaxing and in one cell of its face, in O, Si at 0.5 Å, O at 1.0 Å, O at 1.7 Å"], "other_endings": [], "bonding": "shortest distance across 1.66 Å (Si–O, the film's atom first); contacts within 1.17 times their covalent radii and 0.7 Å of both atoms' shortest: Si–O 2.0 per nm² at 1.66 Å, O–Ta 2.0 per nm² at 1.87 Å", "structure": {"cell_A": [[6.841, 0.0, 0.0], [-0.434, 7.32, 0.0], [0.0, 0.0, 53.76]], "symbols": "O O O Ta O Ta O O Ta O Ta O O O O O O Ta O Ta O O Ta O Ta O O O O O O Ta O Ta O O Ta O Ta O O O O O O Ta O Ta O O Ta O Ta O O O O O O Ta O Ta O O Ta O Ta O O O O O O Ta O Ta O O Ta O Ta O O O O Si O O Si O O Si O O Si O O Si O O Si O O Si O O Si O O Si O O Si O O Si O O Si O O Si O O Si O O Si O O Si O O Si O O Si O O Si O O Si O O Si O O Si O", "substrate_atoms": 84, "positions_from_the_learned_potential_A": [[-0.03, 6.26, 7.37], [2.84, 6.93, 7.51], [1.91, 4.12, 7.98], [0.03, 4.46, 8.17], [4.9, 4.38, 8.14], [0.15, 0.58, 8.32], [-0.09, 2.36, 7.8], [3.64, 2.03, 8.81], [3.43, 3.82, 9.16], [5.51, 0.1, 9.26], [3.55, 0.09, 9.15], [1.54, 0.64, 9.54], [0.15, 4.94, 9.89], [2.74, 5.66, 10.07], [1.96, 3.2, 10.71], [4.52, 3.85, 10.85], [3.56, 0.96, 11.33], [1.61, 1.49, 11.59], [6.51, 1.55, 11.55], [1.42, 5.09, 11.56], [1.0, 6.84, 11.91], [4.97, 6.3, 12.14], [5.09, 0.75, 12.55], [-0.04, 4.29, 12.53], [4.9, 4.38, 12.57], [2.85, 4.94, 12.87], [1.89, 2.04, 13.29], [4.46, 2.63, 13.42], [3.68, 0.18, 14.05], [6.25, 0.76, 14.18], [4.85, 5.19, 14.59], [2.82, 5.73, 14.86], [0.91, 5.82, 14.87], [3.06, 2.04, 14.89], [2.72, 3.8, 15.31], [-0.15, 3.23, 15.45], [6.36, 4.99, 15.88], [1.66, 1.21, 15.89], [6.59, 1.3, 15.91], [4.56, 1.84, 16.17], [3.17, 6.27, 16.59], [5.74, 6.85, 16.72], [4.96, 4.4, 17.35], [0.68, 4.99, 17.48], [6.56, 2.09, 17.89], [4.53, 2.63, 18.16], [2.62, 2.73, 18.17], [4.33, 6.26, 18.19], [4.43, 0.71, 18.61], [1.56, 0.13, 18.75], [1.23, 1.89, 19.18], [2.94, 5.43, 19.19], [1.03, 5.53, 19.21], [5.84, 6.07, 19.47], [4.88, 3.17, 19.89], [0.61, 3.76, 20.02], [6.67, 1.3, 20.65], [2.4, 1.89, 20.78], [1.0, 6.32, 21.19], [5.87, 6.86, 21.48], [3.94, 6.97, 21.52], [6.01, 3.17, 21.52], [5.7, 4.94, 21.91], [2.82, 4.41, 22.07], [2.58, 6.18, 22.56], [4.59, 2.44, 22.61], [2.64, 2.48, 22.46], [0.69, 3.0, 22.81], [6.64, 0.14, 23.18], [2.34, 0.73, 23.33], [1.12, 5.56, 24.05], [3.69, 6.15, 24.14], [2.64, 3.31, 24.44], [0.76, 3.88, 24.96], [5.77, 4.0, 24.58], [0.87, 0.16, 24.85], [0.62, 1.96, 25.33], [4.46, 1.54, 25.9], [4.25, 3.31, 25.38], [5.85, 6.75, 25.74], [3.84, 6.85, 25.95], [1.95, 7.11, 26.01], [0.83, 4.34, 26.8], [3.88, 4.67, 26.51], [6.08, 4.98, 46.39], [5.07, 4.27, 45.53], [3.6, 4.78, 45.13], [5.32, 2.91, 44.71], [6.6, 2.14, 44.07], [4.09, 6.86, 43.62], [2.48, 5.03, 42.73], [1.3, 4.03, 42.29], [0.01, 4.87, 41.78], [5.04, 6.7, 41.14], [6.31, 5.86, 40.62], [4.3, 3.19, 40.18], [5.9, 5.02, 39.3], [4.71, 4.03, 38.86], [3.43, 4.87, 38.34], [5.25, 3.04, 37.71], [6.53, 2.2, 37.19], [4.08, 6.85, 36.75], [2.48, 5.02, 35.87], [1.29, 4.03, 35.43], [0.01, 4.87, 34.91], [5.04, 6.7, 34.27], [6.31, 5.86, 33.75], [4.34, 3.17, 33.38], [5.82, 5.02, 32.44], [4.69, 3.94, 32.0], [3.26, 4.5, 31.45], [5.29, 2.94, 30.87], [6.54, 2.19, 30.16], [4.33, 6.37, 30.23], [2.23, 5.1, 28.98], [0.77, 4.65, 28.43], [6.47, 5.78, 28.71], [2.88, 1.32, 46.39], [1.86, 0.61, 45.53], [0.4, 1.12, 45.13], [1.69, 6.57, 44.71], [2.96, 5.8, 44.07], [0.89, 3.2, 43.62], [6.12, 1.37, 42.73], [4.93, 0.37, 42.29], [3.65, 1.21, 41.78], [1.83, 3.04, 41.14], [3.11, 2.2, 40.62], [0.66, 6.85, 40.18], [2.7, 1.36, 39.3], [1.51, 0.37, 38.86], [0.23, 1.21, 38.34], [1.61, 6.7, 37.71], [2.89, 5.86, 37.19], [0.88, 3.19, 36.75], [6.12, 1.36, 35.87], [4.93, 0.37, 35.43], [3.65, 1.21, 34.91], [1.83, 3.04, 34.27], [3.11, 2.2, 33.75], [0.58, 6.92, 33.24], [2.81, 1.33, 32.45], [1.59, 0.41, 31.96], [0.54, 1.45, 31.33], [1.74, 6.66, 30.91], [2.88, 5.66, 30.37], [0.46, 3.29, 29.25], [6.16, 1.01, 29.14], [5.24, 6.81, 28.96], [4.15, 6.87, 27.79]], "relaxed_positions_A": [[-0.03, 6.26, 7.37], [2.84, 6.93, 7.51], [1.91, 4.12, 7.98], [0.03, 4.46, 8.17], [4.9, 4.38, 8.14], [0.15, 0.58, 8.32], [-0.09, 2.36, 7.8], [3.64, 2.03, 8.81], [3.43, 3.82, 9.16], [5.51, 0.1, 9.26], [3.55, 0.09, 9.15], [1.54, 0.64, 9.54], [0.15, 4.94, 9.89], [2.74, 5.66, 10.07], [1.96, 3.2, 10.71], [4.52, 3.85, 10.85], [3.56, 0.96, 11.33], [1.61, 1.49, 11.59], [6.51, 1.55, 11.55], [1.42, 5.09, 11.56], [1.0, 6.84, 11.91], [4.97, 6.3, 12.14], [5.09, 0.75, 12.55], [-0.04, 4.29, 12.53], [4.9, 4.38, 12.57], [2.85, 4.94, 12.87], [1.89, 2.04, 13.29], [4.46, 2.63, 13.42], [3.68, 0.18, 14.05], [6.25, 0.76, 14.18], [4.85, 5.19, 14.59], [2.82, 5.73, 14.86], [0.91, 5.82, 14.87], [3.06, 2.04, 14.89], [2.72, 3.8, 15.31], [-0.15, 3.23, 15.45], [6.36, 4.99, 15.88], [1.66, 1.21, 15.89], [6.59, 1.3, 15.91], [4.56, 1.84, 16.17], [3.17, 6.27, 16.59], [5.74, 6.85, 16.72], [4.96, 4.4, 17.35], [0.68, 4.99, 17.48], [6.56, 2.09, 17.89], [4.53, 2.63, 18.16], [2.62, 2.73, 18.17], [4.33, 6.26, 18.19], [4.43, 0.71, 18.61], [1.56, 0.13, 18.75], [1.23, 1.89, 19.18], [2.94, 5.43, 19.19], [1.03, 5.53, 19.21], [5.84, 6.07, 19.47], [4.88, 3.17, 19.89], [0.61, 3.76, 20.02], [6.67, 1.3, 20.65], [2.4, 1.89, 20.78], [1.0, 6.32, 21.19], [5.87, 6.86, 21.47], [3.93, 6.98, 21.51], [6.02, 3.17, 21.52], [5.71, 4.93, 21.9], [2.82, 4.41, 22.05], [2.57, 6.17, 22.55], [4.6, 2.45, 22.64], [2.64, 2.48, 22.46], [0.69, 2.99, 22.8], [6.63, 0.13, 23.18], [2.34, 0.73, 23.33], [1.13, 5.56, 24.04], [3.69, 6.13, 24.14], [2.64, 3.31, 24.43], [0.77, 3.88, 24.96], [5.79, 4.03, 24.57], [0.88, 0.15, 24.84], [0.62, 1.96, 25.31], [4.46, 1.52, 25.86], [4.26, 3.32, 25.35], [5.86, 6.75, 25.74], [3.84, 6.86, 25.94], [1.94, 7.1, 26.02], [0.83, 4.34, 26.8], [3.88, 4.64, 26.5], [6.08, 4.98, 46.38], [5.07, 4.27, 45.52], [3.6, 4.78, 45.12], [5.32, 2.91, 44.7], [6.6, 2.14, 44.05], [4.09, 6.86, 43.6], [2.48, 5.03, 42.72], [1.3, 4.03, 42.28], [0.01, 4.87, 41.77], [5.04, 6.7, 41.13], [6.31, 5.86, 40.61], [4.3, 3.19, 40.17], [5.9, 5.02, 39.29], [4.71, 4.03, 38.85], [3.43, 4.87, 38.33], [5.25, 3.04, 37.7], [6.53, 2.2, 37.18], [4.08, 6.85, 36.74], [2.48, 5.02, 35.86], [1.29, 4.03, 35.42], [0.01, 4.87, 34.9], [5.04, 6.7, 34.26], [6.31, 5.86, 33.74], [4.34, 3.17, 33.38], [5.82, 5.02, 32.42], [4.69, 3.93, 32.0], [3.25, 4.49, 31.45], [5.29, 2.94, 30.86], [6.53, 2.18, 30.15], [4.32, 6.36, 30.22], [2.23, 5.09, 28.99], [0.77, 4.65, 28.44], [6.46, 5.77, 28.7], [2.88, 1.32, 46.38], [1.86, 0.61, 45.52], [0.4, 1.12, 45.12], [1.69, 6.57, 44.7], [2.96, 5.8, 44.05], [0.89, 3.2, 43.6], [6.12, 1.37, 42.72], [4.93, 0.37, 42.28], [3.65, 1.21, 41.77], [1.83, 3.04, 41.13], [3.11, 2.2, 40.61], [0.66, 6.85, 40.17], [2.7, 1.36, 39.29], [1.51, 0.37, 38.85], [0.23, 1.21, 38.33], [1.61, 6.7, 37.7], [2.89, 5.86, 37.18], [0.88, 3.19, 36.74], [6.12, 1.36, 35.86], [4.93, 0.37, 35.42], [3.65, 1.21, 34.9], [1.83, 3.04, 34.26], [3.11, 2.2, 33.74], [0.58, 6.92, 33.24], [2.81, 1.33, 32.44], [1.59, 0.41, 31.96], [0.53, 1.44, 31.31], [1.74, 6.66, 30.91], [2.87, 5.65, 30.37], [0.44, 3.28, 29.24], [6.15, 1.0, 29.13], [5.23, 6.8, 28.95], [4.15, 6.85, 27.78]], "largest_force_eV_per_A": 0.06}, "notes_on_the_results": {"warnings": ["The joined cell has rearranged, moving an atom of O in SiO₂ by 1.9 Å, and another search could end elsewhere.", "Alone, the slab of SiO₂ has rearranged, moving an atom of O by 2.7 Å. Its bare levels are that slab's, and the work is measured against it.", "The joined cell is the search's own, and wasn't started again from the lower bare film, so it may not be the lowest. A lower one would have a higher work, and could have another line-up and dipole.", "The comparison with measurements had each search's own bare slabs and joined cell, so it doesn't test a work that is found this way."]}, "run_times": ["structure search with the learned potential PET-MAD and D3 (150 atoms): 453 s on 16 vCPUs (AMD EPYC).", "r²SCAN+rVV10 potentials and edges of a bulk crystal in our DFT code, 2 runs (6 to 14 atoms): 6 to 9 s each on 16 vCPUs (AMD EPYC, Intel Xeon).", "HSE06 band edges of a bulk crystal in our DFT code, 2 runs (6 to 14 atoms): 8 to 10 s each on 16 vCPUs (AMD EPYC).", "r²SCAN+rVV10 relaxation of a slab in our DFT code, 3 runs (66 to 150 atoms): 87 to 173 s each on 16 vCPUs (AMD EPYC).", "r²SCAN+rVV10 single point of a slab in our DFT code, 3 runs (66 to 150 atoms): 33 to 162 s each on 16 vCPUs (AMD EPYC).", "r²SCAN+rVV10 relaxation of the film that starts from the table's slab in our DFT code (66 atoms): 119 s on 16 vCPUs (Intel Xeon).", "r²SCAN+rVV10 single point of the film that starts from the table's slab in our DFT code (66 atoms): 29 s on 16 vCPUs (Intel Xeon).", "HSE06 band edges of Ta₂O₅, at listed points and over the zone, in our DFT code (14 atoms): 20 s on 16 vCPUs (AMD EPYC).", "HSE06 band edges of SiO₂, at listed points and over the zone, in our DFT code (6 atoms): 9 s on 16 vCPUs (AMD EPYC)."]}